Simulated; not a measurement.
{"formula": "Ra2AcRuO6", "space_group": "C2/m", "property": "magnetic ordering temperature, exchange couplings and magnons", "method": {"name": "r²SCAN linear response, with a classical Monte Carlo", "program": "The DFT code and UppASD 6.0.2", "known_error": "On insulators it came within a fifth of the measured ordering temperature for 10 of 16 in our first test, but within a quarter for only 3 of 11 in a second, where it gave 0.5 to 5 times the measured one."}, "notes": ["These values belong to the calculated collinear order, which may well not be the real one, and another order would have others.", "The spins are turned slightly, with all the electrons free to relax, and the energy is mapped on E = −Σ J e·e over pairs of unit vectors, so a positive J favours parallel spins.", "The response is on a k-mesh of 75 points, with 212 empty bands and a smearing of 0.05 eV.", "The model leaves out anisotropy, which can hold a collinear order against a small gain.", "The Curie–Weiss temperature is much rougher than an ordering temperature, and can have the wrong sign where couplings compete.", "A coupling's neighbours are the number of such pairs that an atom of its first site has, on average.", "With the same couplings, quantum spins S would have mean-field and Curie–Weiss temperatures (S + 1)/S times as large as these classical ones.", "The values leave out spin–orbit coupling.", "The remaining notes are on the crystal's structure and ground state.", "Nearly all the compounds of Ra from which the hull is built are copies of like elements' compounds, so a missing competing phase is likelier than usual.", "The magnetic orders were compared without spin–orbit coupling, which is strong on Ru, and can change which is lowest.", "r²SCAN can choose the wrong magnetic order, or give one to a crystal that really has none."], "caution": "Some of these results are doubtful; see the notes after them.", "structure": {"cell": {"a": 10.72, "b": 6.178, "c": 6.223, "beta": 125.29}, "sites": [["Ra", "4i", 0.2487, 0, 0.7474], ["Ac", "2a", 0, 0, 0], ["Ru", "2d", 0, 0.5, 0.5], ["O", "4i", 0.2769, 0, 0.2424], ["O", "8j", 0.018, 0.2753, 0.2958]], "relaxed_in": "r²SCAN", "starting_structure": "a guess, made by putting other elements into another crystal's structure, with its cell estimated from like compounds, by learned potentials and a fit to DFT's volumes"}, "values": {"neel_temperature_K": null, "mean_field_temperature_K": null, "curie_weiss_temperature_K": -165, "model_keeps_the_order": false, "magnon_bandwidth_meV": null, "mean_spins_with_what_they_induce_μB": {"Ru": 2.93}, "chief_couplings": [{"pair": "Ru–Ru", "distance_Å": 6.19, "neighbours": 10, "spins": "80% opposed", "J_meV": -3.52}, {"pair": "Ru–Ru", "distance_Å": 6.22, "neighbours": 2, "spins": "parallel", "J_meV": -3.52}, {"pair": "Ru–Ru", "distance_Å": 8.77, "neighbours": 4, "spins": "parallel", "J_meV": -0.07}]}, "ground_state": {"method": "r²SCAN", "program": "dft", "energy_above_hull_meV_per_atom": 0, "magnetic_order": "antiferromagnetic"}, "notes_on_the_results": {"notes": ["In this calculation it is an insulator.", "All of one atom's couplings add up to: Ru +11.2 meV. In such a sum each counts as positive where it favours this order. The model fades them out between 7 and 14 Å, and each sum is of the faded ones, though the chief couplings are given whole. In the model, parallel spins lie 27 meV per spin above this order, with the structure held.", "Cooled in UppASD, the model ends in another collinear order, 2.0 meV per spin below this order. That gain is 26.2% of the cooled state's energy. In that state the Ru–Ru pairs at 6.19 Å that are opposed in this order have a mean cosine of 0.00, and the Ru–Ru pairs at 6.19 Å that are parallel in this order have a mean cosine of −1.00.", "In a classical Monte Carlo (UppASD) the cooled state orders at 20 K, against 59 K in mean field. Since that state isn't the collinear order that was calculated, neither of its temperatures is given as a value. Couplings from small turns may not hold so far from the calculated order, so they suggest only that turning some spins would lower it. In two directions or three the order has next to no stiffness against a slow twist, since its couplings are weak there, or cancel. The Monte Carlo's figure then rests on what little holds the order together, and on the shape of the sample that was simulated, so it isn't given as a value. Whether and where the real crystal orders would also depend on quantum fluctuations and on the anisotropy, which is left out.", "In our tests this response put near neighbours' couplings up to about 4 meV too far in favour of the order that it started from. With couplings as weak as these, that can decide whether the order is stable, and raise its temperature and its magnons' energies and speeds.", "The remaining notes are on the crystal's structure and ground state.", "Without a U, the gap in r²SCAN of a compound with moments on an open d shell can be several times too narrow."]}, "run_times": {"this_property": ["r²SCAN single point (20 atoms, 48 k-points, spin-polarised, light settings): 22 s on 16 vCPUs (Intel Xeon).", "r²SCAN single point with exchange couplings (20 atoms, 75 k-points, spin-polarised): 4.9 min on 16 vCPUs (Intel Xeon).", "UppASD, classical Heisenberg Monte Carlo temperature scan with the model's ground state (2 spins and 78 couplings per cell, supercells of some thousands of spins): 40 s on 16 vCPUs (AMD EPYC).", "Together these used 94 vCPU-minutes."]}}